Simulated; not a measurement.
{"property": "nucleation of a metal on a surface: a small cluster, flat against heaped", "metal": "Ir", "atoms": 3, "substrate": "bare RuO₂(110)", "series": ["Ir clusters on bare RuO₂(110), by the number of atoms", "Clusters of 3 atoms on bare RuO₂(110), by the metal", "Clusters of 3 Ir atoms, by the substrate"], "slab": "The slab was cut from the bulk crystal, with 3 trilayers. The lowest is held at the bulk's places. Its cell has 108 atoms. This slab's lowest state is magnetic in r²SCAN+rVV10, and more weakly so in RPBE, which wasn't checked against a measurement.", "method": "Plane-wave PAW DFT, with a dipole correction, a 3×3 k-mesh and 0.15 eV of Gaussian smearing, from which the energies are extrapolated to none. PBEsol (cutoff 510 eV) chose the structures. r²SCAN+rVV10 (570 eV) and RPBE (510 eV) relaxed those again wherever they give a value, with no wider search. All are on r²SCAN+rVV10's lattice. In the DFT code each final energy had a search for lower electronic states with collinear spins, which doesn't try every magnetic order. There is no spin–orbit, zero-point or thermal term, and no vibrations were calculated. The free atom is in each method's lowest state, which needn't be the real atom's.", "search": "The learned potentials PET-MAD-S v1.6.0 and PET-OMat-S v1.0.0 (with D3) and a third one relaxed 370 random, grown and altered starts, and any that split or came within 4.3 Å of its periodic image was dropped. PBEsol at 450 eV on a 2×2 k-mesh shifted off Γ began to relax 18 of their low structures, and went on with 8, of which 3 had the full settings. A potential also chose some of the relaxations' steps, but every structure here ends on DFT's own forces (at most 0.06 eV/Å, or 0.08 in the other relaxed methods).", "definitions": "A cluster is heaped if an atom sits on top of others, or stands over 1.2 Å above one and clearly further from the slab, so an upright one counts. Any other is called flat, and can be tilted, puckered or even three-dimensional. Either may be a saddle. One under which a bond of the slab has parted counts apart, as reacted. Reactions, alloying and defects weren't searched for. But for their difference, the energies are of the lower of flat and heaped, and a positive binding is a gain.", "known_errors": "This method missed our own marks against measurements. In r²SCAN+rVV10, dimers' binding on metals had a median error of 47% (0.09 eV; always guessing the measured median gives 34%), too strong in 6 of 14, with the right sign in 10 of 11 changes over 0.1 eV. Lone atoms' binding, nearly all on metals, had a median error of 26% (0.53 eV; always guessing the measured median gives 15%), too strong in 21 of 26, with the right sign in 48 of 62 changes over 0.1 eV. Whether the flat cluster of six is the lower gave the observed wetting in 50 of 59 pairs, and wrongly said 'wets' in 9 and 'does not wet' in 0, while guessing that metals alone are wetted gets 50. No nitride, silica or passivated face was among these. A search of twice the effort from another seed, on 25 random pairs of this sort, ended over 0.1 eV lower for 8 of 129 structures and as much higher for 1 (by at most 1.2 eV, or 11% of that one's binding against free atoms). It found 6 forms that the first hadn't, and missed 3. With a denser mesh (and a metal one layer thicker) or a wider sheet, the binding per atom of 12 clusters of four against free atoms moved by at most 0.09 eV (2%). Heaped less flat moved by at most 0.11 eV (10% of its mean size), but for one case whose new search missed the lowest heap, by 2.0 eV.", "doubts": ["Some of these results are doubtful; see the notes after them."], "energies_eV": {"heaped less flat, for the whole cluster (positive if flat is lower)": {"PBEsol": 0.36, "r²SCAN+rVV10": 0.58, "RPBE": 0.29}, "binding per atom, against lone adatoms": {"PBEsol": 1.12, "r²SCAN+rVV10": 1.18, "RPBE": 0.67}, "binding of the last atom, against a lone adatom": {"PBEsol": 1.73, "r²SCAN+rVV10": 2.04, "RPBE": 1.05}, "energy per atom over the bulk metal": {"PBEsol": 2.5, "r²SCAN+rVV10": 2.44, "RPBE": 2.24}, "binding per atom, against free atoms": {"PBEsol": 5.87, "r²SCAN+rVV10": 5.13, "RPBE": 4.29}}, "agreement_on_the_sign": {"heaped less flat, for the whole cluster (positive if flat is lower)": "all 3 methods agree", "binding per atom, against lone adatoms": "all 3 methods agree"}, "structures_in_PBEsol": {"surface_cell_ang": [[11.25, 0.0], [-4.16, 10.45]], "flat": {"shape": "planar", "raised_atoms": 0, "distances_between_neighbours_ang": [2.31, 2.54, 2.58], "each_atom's_nearest_in_the_slab_ang": ["O 1.91", "O 1.95", "O 2.02"], "heights_over_the_clean_slab's_highest_atom_but_H_ang": [1.01, 0.96, 0.88], "largest_move_of_a_slab_atom_but_H_ang": 0.59, "bader_charge_e": 1.02, "atoms'_Hirshfeld_moments_muB": [0.1, 0.1, 0.3], "moment_of_the_cell_muB": 4.2, "work_function_eV": 5.14, "binding_within_the_cluster_lifted_off_and_frozen_eV": 9.37, "binding_of_that_frozen_cluster_to_the_slab_eV": 8.25, "distance_to_its_periodic_image_ang": 8.8, "atoms_from_its_middle_ang": ["Ir 0.42 -1.33 0.06", "Ir 1.04 0.90 0.01", "Ir -1.46 0.43 -0.07"], "nearest_slab_atoms_ang": ["O -0.62 -2.66 -0.85", "O 2.46 2.05 -0.65", "O -2.93 -0.76 -0.77", "Ru -1.49 1.47 -2.22", "Ru 1.06 -0.30 -2.22", "O 0.44 1.64 -2.37", "O -0.90 -0.44 -2.50", "O 1.73 -2.17 -2.25", "O -3.49 1.40 -2.15", "O 3.05 -0.19 -2.11", "Ru 1.55 3.21 -2.06", "Ru -2.01 -1.97 -2.11", "Ru 0.61 -3.76 -2.07"]}, "heaped": {"shape": "planar", "raised_atoms": 1, "distances_between_neighbours_ang": [2.32, 2.32, 2.63], "each_atom's_nearest_in_the_slab_ang": ["O 4.06", "O 2.00, O 2.06", "O 2.00, O 2.06"], "heights_over_the_clean_slab's_highest_atom_but_H_ang": [2.61, 0.7, 0.7], "largest_move_of_a_slab_atom_but_H_ang": 0.35, "bader_charge_e": 0.9, "atoms'_Hirshfeld_moments_muB": [0.0, 0.0, 0.0], "moment_of_the_cell_muB": 4.8, "work_function_eV": 4.78, "binding_within_the_cluster_lifted_off_and_frozen_eV": 9.68, "binding_of_that_frozen_cluster_to_the_slab_eV": 7.59, "distance_to_its_periodic_image_ang": 9.0, "atoms_from_its_middle_ang": ["Ir 0.01 -0.01 1.27", "Ir 1.15 0.63 -0.64", "Ir -1.16 -0.63 -0.64"], "nearest_slab_atoms_ang": ["O 2.87 1.52 -1.16", "O -2.88 -1.51 -1.16", "O -0.67 -1.02 -2.60", "O 0.66 1.04 -2.60", "Ru 1.33 -0.91 -2.60", "Ru -1.34 0.93 -2.60", "Ru -1.80 -2.66 -2.47", "Ru 1.78 2.68 -2.47", "O -0.48 -3.50 -1.37", "O 0.47 3.52 -1.37", "O 3.28 -0.78 -2.52", "O -3.30 0.80 -2.52"]}}, "lone_adatom": {"binding_against_the_free_atom_eV": {"PBEsol": 4.75, "r²SCAN+rVV10": 3.95, "RPBE": 3.62}, "in_PBEsol": {"each_atom's_nearest_in_the_slab_ang": ["O 1.79, O 1.79"], "heights_over_the_clean_slab's_highest_atom_but_H_ang": [0.96], "largest_move_of_a_slab_atom_but_H_ang": 0.58, "bader_charge_e": 0.83, "atoms'_Hirshfeld_moments_muB": [-0.1], "moment_of_the_cell_muB": 5.0, "work_function_eV": 5.11}}, "free_atom's_unpaired_electrons": {"PBEsol": 3.0, "r²SCAN+rVV10": 3.0, "RPBE": 3.0}, "bulk_metal_cohesive_energy_eV": {"PBEsol": 8.38, "r²SCAN+rVV10": 7.58, "RPBE": 6.53}, "clean_slab_in_PBEsol": {"work_function_eV": 5.39}, "other_runs": "Those of the lone adatom, the clean slab and the other references are in this pair's record of two atoms, and each smaller cluster's in its own.", "notes_on_the_results": {"doubts": ["Under the heaped cluster of 2, the slab's own moment changed by -5 μB in PBEsol.", "With 1 and 2 Ir a reacted structure lies lower in PBEsol, so the intact ones that the energies use are only metastable.", "The clean slab is magnetic in PBEsol, r²SCAN+rVV10 and RPBE, which may be an artefact, and the energies there include whatever of that magnetism the metal quenches."]}, "run_times": ["relaxations with a learned potential, and not DFT, 4 runs (111 atoms): 1 to 17 s each on one shared H100.", "search for a cluster's structures on the learned potential PET-MAD-S v1.6.0 (111 atoms): 1,242 s on 8 vCPUs (AMD EPYC).", "search for a cluster's structures on the learned potential PET-OMat-S v1.0.0 (111 atoms): 800 s on 8 vCPUs (AMD EPYC).", "PBEsol points of a first look at a cluster, in the DFT code, 10 runs (111 atoms): 153 to 638 s each on 16 vCPUs (AMD EPYC, Intel Xeon).", "PBEsol points of a first look at a cluster (first steps chosen on PET-MAD-S v1.6.0, corrected to them), in the DFT code, 5 runs (111 atoms): 214 to 1,087 s each on 16 vCPUs (AMD EPYC, Intel Xeon).", "PBEsol points of a first look at a cluster (first steps chosen on PET-OMat-S v1.0.0, corrected to them), in the DFT code, 3 runs (111 atoms): 245 to 600 s each on 16 vCPUs (AMD EPYC, Intel Xeon).", "PBEsol points that relax a cluster (first steps chosen on PET-MAD-S v1.6.0, corrected to them), in the DFT code, 4 runs (111 atoms): 85 to 302 s each on 16 vCPUs (AMD EPYC, Intel Xeon).", "PBEsol points that relax a cluster, in the DFT code, 2 runs (111 atoms): 160 to 209 s each on 16 vCPUs (AMD EPYC).", "PBEsol points that relax a cluster (first steps chosen on PET-OMat-S v1.0.0, corrected to them), in the DFT code (111 atoms): 419 s on 16 vCPUs (Intel Xeon).", "PBEsol points that relax a cluster, with the search for lower states (first steps chosen on PET-OMat-S v1.0.0, corrected to them), in the DFT code (111 atoms): 868 s on 32 vCPUs (Intel Xeon).", "PBEsol points that relax a cluster, with the search for lower states (first steps chosen on PET-MAD-S v1.6.0, corrected to them), in the DFT code, 2 runs (111 atoms): 656 to 853 s each on 32 vCPUs (AMD EPYC).", "r²SCAN+rVV10 points that relax a cluster, with the search for lower states (first steps chosen on PET-MAD-S v1.6.0, corrected to them), in the DFT code, 2 runs (111 atoms): 1,593 to 2,703 s each on 32 vCPUs (Intel Xeon).", "RPBE points that relax a cluster, with the search for lower states (first steps chosen on PET-MAD-S v1.6.0, corrected to them), in the DFT code, 2 runs (111 atoms): 411 to 536 s each on 32 vCPUs (AMD EPYC).", "PBEsol single points of a cluster lifted off its slab, with the search for lower states, in the DFT code, 2 runs (3 atoms): 42 to 56 s each on 8 vCPUs (Intel Xeon)."]}